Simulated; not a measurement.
{"film": "amorphous Ga–Sn–Zn oxide (Ga:Sn:Zn = 1:2:4)", "atoms_in_a_cell": {"Ga": 10, "Sn": 20, "Zn": 40, "O": 95}, "method": "Plane-wave PAW calculations in our DFT code, on periodic amorphous cells of 52 to 72 metal atoms, which a learned potential quenched and r²SCAN relaxed. The other methods are single points there, and the nuclei are at rest. DD-PBE0 has 1/ε∞ of exact exchange, and HISS is a double range-separated hybrid. DD-RSH-CAM has Thomas and Fermi's range here, counting any filled outer d shells, which isn't fitted to ε(q) as the published method's is. In the gaps that share is 0.275 and that range 1.29 Å⁻¹, while for ε∞ DD-PBE0's share is 1.11 over r²SCAN's ε∞ of the cell. The structures are from the one k-point (¼, ¼, ¼), and the levels and masses from a 2×2×2 mesh that includes Γ. Permittivities are by perturbation theory, with the field on a shifted 2×2×2 mesh in r²SCAN, and at that one k-point in DD-PBE0, which lowered a hybrid's ε∞ by 1% in a cell of InGaZnO₄. The middle of the smooth cutoff is at 540 eV, or 510 in the hybrids and 570 in TASK, and the ageing's trials were at 330.", "film's_making": "The film is modelled by 6 cubic and periodic cells of 165 atoms, with no surface and no hydrogen of their own. They're fully oxidised (Ga at +3, Sn at +4, Zn at +2), so no cation dopes them, and they have no carriers. A learned potential cooled each from a melt, at 30 K/ps from 1,900 to 700 K, at no pressure. Its cations began mixed at random, and cells so small can't show whether they would separate. r²SCAN relaxed the cells to zero pressure, though a cube keeps a shear stress, mostly of 1 to 2 GPa, and aged them: it put a vacancy (neutral, and +2) or a proton at each O, or a hydride beside each metal atom, relaxed, undid that and relaxed again, and kept forms that were over 0.04 eV lower with no O–O or metal–metal bond. A wider search can still find lower ones. A sputtered or ALD film isn't made so, and its structure may differ.", "definitions": "The gap is from the highest filled level to the lowest empty one. The former is a localised tail state, so it isn't a Tauc gap. An edge's zero is the electrostatic potential within 0.5 Å of the O nuclei, less the free atom's, as a mean. It depends on the PAW datasets, so only changes between films in one method mean anything. Those aren't band offsets, since the zero moves with O's neighbours, as a core level does. The mass is the mean of three at the conduction band's minimum, with no carriers. The ions' part is harmonic and at fixed strain, and one soft mode can raise it greatly, so a film's is its cells' median. A metal atom is bonded to each O within 2.4 Å for Ga, 2.6 Å for Sn and 2.5 Å for Zn. The number of atoms that a state is spread over is the inverse of the sum of their shares' squares. Bragg strength is the mean of the three largest |⟨exp(ik·r)⟩|², and crystal-like atoms are counted by Steinhardt's q₆, each for the more ordered of the cations and the anions. A cell that passed 0.35 or 25% was dropped.", "known_errors": "The following tests are of the same methods in amorphous In–Ga–Zn oxides, and not in this film. In one cell of InGaZnO₄, Γ alone gave gaps within 0.05 eV (1.1%) of this mesh's in r²SCAN, TASK, HSE06, PBE0, DD-RSH-CAM and G₀W₀, and finer meshes raised r²SCAN's ε∞ by 0.4%. G₀W₀'s gap there, at Γ, was 21% wider from HSE06 than from r²SCAN. Before any ageing, eight cells of InGaZnO₄ that were three times as large had mean gaps at Γ 11 ± 4% narrower in r²SCAN and 7 ± 2% in HSE06 than eight of 168 atoms (with standard errors). So the gap isn't converged in size, probably since a larger cell holds a deeper tail state. In r²SCAN those cells were 1.3 ± 0.8% denser, and their mean bonds 0.1 to 0.2% longer. For ten cells drawn at random across the films, r²SCAN in VASP (at 600 eV, with its own PAW datasets) gave gaps at Γ 1.2 to 2.7% narrower than our DFT code's, and pressures of 0.8 to 1.1 GPa, which our DFT code's stiffnesses turn into 0.8 to 1.2% more volume. With harder datasets, at 750 eV and Γ alone, one of them had −0.6 GPa.", "lab_check": "Measured amorphous oxides with Sn, Si or Mg were compared with the nearest of our films, or with a mean of two. Films with W, Al, Hf or any other added cation weren't checked, nor were any masses, edges or permittivities. Four densities, of In–Si and In–Sn oxides, were 7.2% off in r²SCAN (root mean square), and their changes by 60% of the measured ones, which misses our bars of 5 and 50%. In–Si's three were 5 to 9% too high and In–Sn's 4% too low, but they were measured in different ways. With no bar set, ours were 16 and 21% denser than an ALD Sn–Zn oxide and SnO₂ from solution. The peaks of nine In–O, Sn–O and Zn–O bond lengths were 0.8% off (root mean square), within our bar of 2%. Against six measured gaps of oxides with Sn or Mg, HSE06's were 17 to 45% too narrow (31% on average), which misses our bar of 15%, r²SCAN's 63% and TASK's 36%, while DD-RSH-CAM's were on average 18% too wide. HISS's and DD-PBE0's were 12 and 15% off, either way (root mean squares). No method gave the changes from film to film better than guessing none, though the papers' ways of reading a gap differ by about as much as their films do. A measured gap is an extrapolated onset, which leaves out the tail states that set these.", "cell": 2, "structure_in_r²SCAN": {"cube's_side_Å": 12.6092, "positions_Å": ["Ga 9.290 4.737 8.018", "Ga 3.050 7.832 10.434", "Ga 3.116 4.271 3.619", "Ga 4.636 5.422 9.293", "Ga 11.316 6.062 1.745", "Ga 2.820 6.526 1.469", "Ga 2.274 12.180 1.082", "Ga 5.385 9.622 10.048", "Ga 8.497 11.501 3.766", "Ga 6.752 8.917 2.661", "Sn 1.344 5.252 9.154", "Sn 1.973 1.479 8.676", "Sn 10.671 6.461 10.596", "Sn 0.558 9.254 2.259", "Sn 12.556 8.644 8.953", "Sn 4.447 2.348 1.653", "Sn 5.627 2.129 10.728", "Sn 11.902 3.395 6.972", "Sn 3.950 2.120 5.529", "Sn 5.533 11.933 3.507", "Sn 1.214 2.870 1.711", "Sn 10.959 12.017 9.740", "Sn 5.112 7.095 4.885", "Sn 0.470 9.080 5.813", "Sn 12.389 1.159 11.950", "Sn 8.520 6.786 0.346", "Sn 6.997 7.288 7.544", "Sn 10.761 6.983 6.682", "Sn 6.355 10.218 6.744", "Sn 8.854 6.190 3.573", "Zn 0.699 7.896 12.230", "Zn 7.874 1.750 2.165", "Zn 3.522 9.431 0.190", "Zn 10.030 9.327 2.187", "Zn 1.482 12.041 4.001", "Zn 10.752 3.253 1.088", "Zn 6.090 2.967 7.887", "Zn 0.597 4.810 12.205", "Zn 6.483 4.408 5.037", "Zn 0.173 12.264 7.106", "Zn 2.787 2.793 11.293", "Zn 7.020 4.093 0.342", "Zn 8.853 1.840 8.296", "Zn 3.527 11.891 5.750", "Zn 7.003 1.219 5.513", "Zn 7.468 4.765 10.114", "Zn 5.374 6.805 12.015", "Zn 8.250 9.850 9.228", "Zn 6.409 12.273 0.620", "Zn 10.978 1.023 2.824", "Zn 3.955 12.214 11.269", "Zn 0.882 6.725 3.961", "Zn 10.954 3.447 10.239", "Zn 4.740 0.106 8.346", "Zn 8.835 1.599 11.576", "Zn 10.018 3.555 4.197", "Zn 3.434 7.966 7.329", "Zn 5.999 5.864 2.300", "Zn 7.258 12.276 9.877", "Zn 0.721 10.601 11.559", "Zn 10.428 9.368 11.585", "Zn 2.889 10.541 8.509", "Zn 2.453 5.396 6.395", "Zn 3.314 9.340 3.342", "Zn 7.553 9.740 12.444", "Zn 0.659 1.923 4.841", "Zn 9.718 11.932 0.684", "Zn 9.047 9.157 5.117", "Zn 9.223 12.024 6.904", "Zn 11.352 11.361 4.329", "O 3.704 1.635 7.521", "O 11.429 6.915 8.658", "O 2.411 5.959 3.184", "O 12.606 7.095 5.630", "O 5.897 0.294 11.471", "O 12.310 4.992 10.461", "O 9.388 10.032 0.447", "O 9.692 2.475 2.506", "O 6.691 10.874 4.873", "O 12.447 9.512 0.406", "O 1.525 8.816 4.096", "O 1.945 3.381 9.583", "O 5.170 3.674 9.492", "O 11.547 9.658 3.375", "O 5.200 0.505 1.909", "O 5.167 0.485 5.193", "O 3.161 5.693 8.215", "O 0.032 7.242 2.218", "O 4.613 6.410 1.121", "O 6.237 6.019 6.194", "O 3.215 7.030 5.689", "O 7.437 0.438 3.622", "O 7.051 5.738 11.848", "O 7.108 8.201 0.891", "O 6.986 10.490 10.823", "O 3.803 8.761 9.012", "O 3.023 3.910 1.620", "O 5.031 8.533 3.468", "O 7.919 8.897 6.629", "O 2.573 1.294 1.614", "O 6.316 10.717 1.984", "O 1.542 9.059 7.545", "O 1.313 3.270 3.619", "O 6.324 6.103 9.044", "O 4.789 8.634 11.516", "O 5.027 5.293 3.896", "O 4.410 11.199 9.712", "O 10.572 3.013 8.412", "O 9.143 7.711 11.245", "O 5.320 8.444 6.486", "O 1.425 11.118 2.320", "O 0.466 11.051 5.568", "O 7.871 5.420 1.738", "O 3.691 11.323 0.312", "O 8.886 6.575 7.720", "O 6.237 1.219 8.979", "O 0.595 1.829 7.172", "O 11.031 12.227 11.809", "O 12.592 10.510 9.743", "O 4.537 11.104 7.144", "O 7.404 2.997 11.288", "O 9.614 11.085 5.242", "O 1.693 6.317 12.603", "O 4.255 2.708 3.613", "O 9.924 10.273 9.911", "O 8.410 9.650 3.286", "O 8.327 4.506 4.553", "O 3.360 1.184 10.231", "O 9.950 11.973 2.634", "O 2.549 8.513 1.642", "O 3.880 6.193 10.772", "O 9.537 4.960 9.940", "O 11.458 2.771 5.189", "O 6.393 2.984 1.708", "O 8.222 0.581 0.524", "O 1.106 2.832 12.208", "O 12.492 1.012 9.931", "O 11.821 8.088 10.914", "O 12.215 1.589 1.345", "O 1.859 12.142 8.109", "O 9.095 0.604 9.856", "O 7.577 11.354 7.959", "O 1.393 7.210 9.604", "O 12.339 4.407 1.294", "O 7.882 3.627 8.347", "O 2.379 0.779 5.147", "O 10.574 5.202 3.197", "O 11.447 8.954 7.100", "O 7.091 7.205 3.632", "O 9.721 7.374 1.957", "O 4.468 2.796 12.225", "O 6.599 8.923 8.782", "O 2.085 9.105 11.397", "O 5.862 2.867 6.014", "O 10.977 12.209 7.772", "O 3.015 3.886 5.503", "O 10.430 5.787 12.600", "O 3.706 11.134 3.931", "O 1.231 12.358 12.166", "O 9.769 7.385 4.991", "O 0.691 4.816 7.334", "O 10.653 2.489 11.854", "O 10.577 4.960 6.673", "O 8.549 1.188 6.539", "O 12.338 0.404 4.002"], "greatest_shear_stress_from_being_held_cubic_GPa": 2.1}, "network_in_r²SCAN": {"percent_of_atoms_by_their_number_of_bonds": {"Ga": {"4": 30, "5": 60, "6": 10}, "Sn": {"5": 15, "6": 85}, "Zn": {"3": 2, "4": 78, "5": 20}, "O": {"3": 51, "4": 49}}, "bonds'_quartiles_Å": {"Ga–O": [1.856, 1.899, 1.981], "Sn–O": [2.027, 2.068, 2.116], "Zn–O": [1.944, 1.991, 2.049]}, "percent_of_linked_polyhedra_that_share": {"a corner": 80, "an edge": 19, "a face": 0}, "radius_of_a_cell's_widest_void_to_the_nuclei_Å": 2.3, "Bragg_strength": 0.21, "percent_of_crystal-like_atoms": 10, "mean_Bader_charges_e": {"Ga": 1.96, "Sn": 2.53, "Zn": 1.32, "O": -1.3}}, "edge_states_in_HSE06": {"highest_filled": {"atoms_that_it_is_spread_over": 13, "percent_on": {"Ga": 0, "Sn": 1, "Zn": 18, "O": 81}}, "lowest_empty": {"atoms_that_it_is_spread_over": 125, "percent_on": {"Ga": 4, "Sn": 21, "Zn": 24, "O": 51}}}, "warnings_on_these_values": ["permittivities: soft_polar_mode", "DD-PBE0's ε∞: coarse_field_mesh"], "values": {"gap, in eV": {"r²SCAN": 1.33, "TASK": 2.17, "HSE06": 2.46, "HISS": 3.36, "DD-PBE0": 3.4, "DD-RSH-CAM": 4.23}, "valence edge against a reference at the O atoms, in eV": {"r²SCAN": -10.06, "TASK": -10.53, "HSE06": -10.91, "HISS": -11.91, "DD-PBE0": -11.51, "DD-RSH-CAM": -12.34}, "conduction edge against a reference at the O atoms, in eV": {"r²SCAN": -8.72, "TASK": -8.36, "HSE06": -8.45, "HISS": -8.55, "DD-PBE0": -8.1, "DD-RSH-CAM": -8.12}, "electron's effective mass, in m₀": {"r²SCAN": 0.242, "TASK": 0.309, "HSE06": 0.27}, "optical permittivity ε∞": {"r²SCAN": 4.15, "DD-PBE0": 3.7}, "ions' part of the static permittivity": {"r²SCAN": 9.3}, "density, in g/cm³": {"r²SCAN": 5.97}, "mean Ga–O bond, in Å": {"r²SCAN": 1.933}, "mean Sn–O bond, in Å": {"r²SCAN": 2.089}, "mean Zn–O bond, in Å": {"r²SCAN": 2.011}, "mean number of bonds of Ga": {"r²SCAN": 4.8}, "mean number of bonds of Sn": {"r²SCAN": 5.85}, "mean number of bonds of Zn": {"r²SCAN": 4.17}, "mean number of bonds of O": {"r²SCAN": 3.49}}, "ageing_in_r²SCAN": {"trials": 658, "distinct_lower_forms_found,_summed_over_their_rounds": 4, "lower_forms_taken": 2, "each_cell's_fall_in_energy_eV": [0.54], "like_trials_afterwards_at_random_sites": 24, "falls_of_over_0.04_eV_in_those": []}, "note_on_the_runs": "A run of the ageing, or of its test, holds up to about 50 relaxations, of which only the longest gives the steps and atoms below. A figure in a warning there is one run's.", "run_times": ["anneals by molecular dynamics, and relaxations with a learned potential, and not DFT, 3 runs (165 atoms): 122 to 930 s each on one shared H100.", "r²SCAN relaxation of the atoms and the volume, in our DFT code, 3 runs (165 atoms): 28 to 147 s each on 16 vCPUs (AMD EPYC, Intel Xeon).", "rough r²SCAN relaxations that age the cell, in our DFT code, 221 runs (164 to 166 atoms): 161 to 1,479 s each on 8 vCPUs (AMD EPYC, Intel Xeon).", "r²SCAN relaxations of the ageing's lower forms, in our DFT code, 2 runs (165 atoms): 49 to 118 s each on 16 vCPUs (AMD EPYC, Intel Xeon).", "permittivities by perturbation theory, in r²SCAN and then DD-PBE0, in our DFT code (165 atoms): 80 s on one H100.", "single points in r²SCAN, TASK, HSE06, HISS, DD-PBE0, DD-RSH-CAM, with the search for lower states, in our DFT code (165 atoms): 161 s on one H100.", "effective masses by perturbation theory, in r²SCAN, TASK and HSE06, in our DFT code (165 atoms): 23 s on one H100.", "r²SCAN relaxations that test the cell's ageing, in our DFT code (165 atoms): 3,125 s on 16 vCPUs (AMD EPYC)."]}